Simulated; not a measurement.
{"formula": "ScHfNi", "space_group": "Pnma", "property": "plasma frequency and Fermi velocity", "method": {"name": "r²SCAN", "program": "The DFT code and BoltzTraP2 26.3.1", "known_error": "In our tests on 28 metals, its plasma frequencies missed the measured ones by 13% in the median and were mostly too high, most of all in the magnets Fe and FeSn, at 1.7 and 2.6 times the measured."}, "notes": ["BoltzTraP2 interpolated the bands from 420 irreducible k-points. The sums over the Fermi surface are at 300 K, without spin–orbit coupling. The plasma frequency is Drude's, unscreened. All electrons are taken to have one mean free path λ, which isn't calculated. Correlations that make electrons heavier are left out."], "values": {"plasma_frequency_eV": 2.3, "rms_fermi_velocity_1e5_m_per_s": 2.66, "resistivity_times_mean_free_path_1e-16_ohm_m2": 27.6, "lowest_plasma_frequency_eV": 2.1, "highest_plasma_frequency_eV": 2.46, "resistivity_times_mean_free_path_along_best_axis_1e-16_ohm_m2": 22.6, "resistivity_times_mean_free_path_along_worst_axis_1e-16_ohm_m2": 33.1}, "structure": {"cell": {"a": 6.428, "b": 4.498, "c": 7.668}, "sites": [["Sc", "4c", 0.0187, 0.25, 0.1758], ["Hf", "4c", 0.1461, 0.25, 0.5855], ["Ni", "4c", 0.2591, 0.25, 0.9118]], "relaxed_in": "r²SCAN", "starting_structure": "a guess, made by putting other elements into another crystal's structure, and relaxing or resizing it with learned potentials"}, "ground_state": {"method": "r²SCAN", "program": "dft", "energy_above_hull_meV_per_atom": 0, "magnetic_order": "none"}, "notes_on_the_results": {"notes": ["The plasma frequency is 2.46 eV along a, 2.34 along b and 2.10 along c, with a root mean square of 2.30. On their own k-mesh, these sums have 0.53 states per eV and atom at the Fermi level.", "The resistivity times λ is 22.6 × 10⁻¹⁶ Ω m² along a, 29.1 along b and 33.1 along c, with a harmonic mean of 27.6."]}, "run_times": {"this_property": ["r²SCAN single point with band energies, 5 runs (12 atoms, 200 k-points): from 14 s (bands at 75 k-points) to 38 s (bands at 320 k-points) on 16 vCPUs (AMD EPYC), summing to 2.1 min.", "BoltzTraP2, band interpolation and Boltzmann transport, 3 runs (12 atoms, 8 bands): from 3 s (75 irreducible k-points) to 5 s (420 irreducible k-points) on 4 vCPUs (AMD EPYC), summing to 12 s.", "Together these used 34 vCPU-minutes."]}}